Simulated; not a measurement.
{"formula": "Fr2Al2As2O7", "space_group": "Imm2", "property": "orbital make-up of the electronic states", "method": {"name": "r²SCAN, with Löwdin's projections of the states", "program": "our DFT code", "known_error": "In our tests on 61 crystals, our DFT code and VASP agreed within 0.05 eV on a centre and 1 point on a share nine times in ten, but another choice of orbitals often changes a share by 10 to 60% of itself, and typically moves a centre by 0.1 eV, or by 0.3 for an early metal's d and 0.7 for a metal's p."}, "notes": ["Our DFT code projects the states on free atoms' orbitals, made orthogonal by Löwdin's method, and our own script averages over energy, so counts and shares are approximate.", "A shell's centre is the mean energy of the middle 80% of its filled states, over all its element's atoms, and its marks are the means around their 10% and 90% points. Its count includes its share of the bonds, so a formally empty shell has one too.", "What a shell has below the lowest energy that is counted, as in the 2s bands of N, O and F, is left out, so its count can be short.", "Energies are from the valence-band top, and states are counted down to −12 eV, or −17 for As 4s. A shell may have gaps between its marks, so its centre is a mean and needn't be a level. Weight in a distant band can pull a mark far out, and the centre too.", "The shares of the highest filled and the lowest empty state are means over any states that are degenerate with them. Those within 0.3 eV can differ, since a flatter band nearby can outweigh that state.", "The values leave out spin–orbit coupling.", "The remaining notes are on the crystal's structure and ground state.", "Nearly all the compounds of Fr from which the hull is built are copies of like elements' compounds, so a missing competing phase is likelier than usual.", "The gap in r²SCAN is typically 20 to 30% too narrow, by our tests."], "caution": "Some of these results are doubtful; see the notes after them.", "values": {"filled_shells": {"Al 3p": {"electrons_per_atom": 0.8, "centre_eV": -3.96, "lower_mark_eV": -6.9, "upper_mark_eV": -1.8}, "As 4s": {"electrons_per_atom": 1.2, "centre_eV": -6.95, "lower_mark_eV": -9.5, "upper_mark_eV": -0.2}, "As 4p": {"electrons_per_atom": 1.8, "centre_eV": -3.79, "lower_mark_eV": -5.9, "upper_mark_eV": -0.3}, "O 2p": {"electrons_per_atom": 5.1, "centre_eV": -2.85, "lower_mark_eV": -6.2, "upper_mark_eV": -1.0}}, "shares_within_0.3_eV_of_the_valence_band_top_percent": {"O 2p": 56, "As 4p": 19, "As 4s": 18, "Al 3p": 1, "the rest": 5}, "shares_within_0.3_eV_of_the_conduction_band_bottom_percent": {"As 4p": 26, "O 2p": 12, "Al 3p": 3, "As 4s": 2, "the rest": 57}, "shares_of_the_highest_filled_state_percent": {"O 2p": 58, "As 4p": 20, "As 4s": 18, "Al 3p": 1, "the rest": 4}, "shares_of_the_lowest_empty_state_percent": {"As 4p": 25, "O 2p": 11, "Al 3p": 3, "As 4s": 2, "the rest": 59}}, "structure": {"cell": {"a": 5.505, "b": 10.212, "c": 8.923}, "sites": [["Fr", "2a", 0, 0, 0], ["Fr", "2b", 0, 0.5, 0.1423], ["Al", "4d", 0, 0.161, 0.4071], ["As", "4d", 0, 0.301, 0.7262], ["O", "2a", 0, 0, 0.3496], ["O", "4d", 0, 0.1648, 0.6054], ["O", "8e", 0.2429, 0.251, 0.8428]], "relaxed_in": "r²SCAN", "starting_structure": "a guess, made by putting other elements into another crystal's structure, with its cell estimated from like compounds, by learned potentials and a fit to DFT's volumes"}, "ground_state": {"method": "r²SCAN", "program": "our DFT code", "energy_above_hull_meV_per_atom": 0, "magnetic_order": "none"}, "notes_on_the_results": {"notes": ["The rest of the states lies in shells that aren't named, such as most elements' outer s, or in no orbital, as between the atoms. At the conduction-band bottom it is so large that the named shells are a poor description. Most metals' empty p shells aren't projected on, so their neighbours' counts and shares take in part of that weight."]}, "run_times": {"this_property": ["Our DFT code, r²SCAN single point with density of states (13 atoms, 5×5×5 k-mesh, 12×12×12 k-mesh for the density of states): 86 s on 16 vCPUs (Intel Xeon)."]}}